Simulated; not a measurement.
{"formula": "AgTa3S6", "space_group": "P6_3/mcm", "property": "plasma frequency and Fermi velocity", "method": {"name": "r²SCAN", "program": "The DFT code and BoltzTraP2 26.3.1", "known_error": "In our tests on 28 metals, its plasma frequencies missed the measured ones by 13% in the median and were mostly too high, most of all in the magnets Fe and FeSn, at 1.7 and 2.6 times the measured."}, "notes": ["BoltzTraP2 interpolated the bands from 768 irreducible k-points. The sums over the Fermi surface are at 300 K, without spin–orbit coupling. The plasma frequency is Drude's, unscreened. All electrons are taken to have one mean free path λ, which isn't calculated. Correlations that make electrons heavier are left out."], "structure": {"cell": {"a": 5.819, "c": 13.523}, "sites": [["Ag", "2b", 0, 0, 0], ["Ta", "2a", 0, 0, 0.25], ["Ta", "4c", "1/3", "2/3", 0.25], ["S", "12k", 0.3379, 0, 0.1361]], "relaxed_in": "r²SCAN", "starting_structure": "a guess, made by putting other elements into another crystal's structure, and relaxing or resizing it with learned potentials"}, "values": {"plasma_frequency_eV": 2.7, "rms_fermi_velocity_1e5_m_per_s": 3.52, "resistivity_times_mean_free_path_1e-16_ohm_m2": 24.0, "lowest_plasma_frequency_eV": 0.86, "highest_plasma_frequency_eV": 3.26, "resistivity_times_mean_free_path_along_best_axis_1e-16_ohm_m2": 16.6, "resistivity_times_mean_free_path_along_worst_axis_1e-16_ohm_m2": 223}, "ground_state": {"method": "r²SCAN", "program": "dft", "energy_above_hull_meV_per_atom": 8, "magnetic_order": "none"}, "notes_on_the_results": {"notes": ["The plasma frequency is 3.26 eV in the ab plane and 0.86 along c, with a root mean square of 2.70. On their own k-mesh, these sums have 0.45 states per eV and atom at the Fermi level.", "The resistivity times λ is 16.6 × 10⁻¹⁶ Ω m² in the ab plane and 223 along c, with a harmonic mean of 24.0."]}, "run_times": {"this_property": ["r²SCAN single point with band energies, 9 runs (20 atoms, 147 k-points): from 9 s (bands at 30 k-points) to 58 s (bands at 768 k-points) on 16 vCPUs (AMD EPYC), summing to 4.2 min.", "BoltzTraP2, band interpolation and Boltzmann transport, 5 runs (20 atoms, 6 bands): from 3 s (30 irreducible k-points) to 9 s (768 irreducible k-points) on 4 vCPUs (AMD EPYC), summing to 23 s.", "Together these used 68 vCPU-minutes."]}}